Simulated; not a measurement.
{"series": "Crystals of Mo and P", "what_changes": "the composition, and with it the structure", "about": "These values are gathered from the members' own records, and the series may have further members that aren't given here. A pair of members is compared in the methods that have both. The methods disagree on it if two put it in opposite orders, each by more than any stated margin, and it's otherwise too close to tell if one is within that margin. Signs are counted likewise. A percentage is null where the mean size is within the margin. Agreement between methods doesn't show that they're right.", "quantities": [{"quantity": "the static energy of formation from the elements, in eV an atom", "methods_and_checks": ["Plane-wave PAW DFT, with no Hubbard U or spin–orbit coupling. rev-vdW-DF2 made the structures, and the other functionals are single points on those. Each energy had a search for lower electronic states, and is extrapolated to no smearing. optB88-vdW is close kin to rev-vdW-DF2, so their agreement shows little, and RPBE has no dispersion, which leaves layered and molecular crystals strained or unbound. P is counted from black phosphorus. This sort of solid hasn't been checked against measurements here."], "members": [{"member": "Mo3P in I-42m (121)", "rev-vdW-DF2": -0.352, "r²SCAN+rVV10": -0.372, "optB88-vdW": -0.309, "RPBE": -0.351}, {"member": "Mo8P5 in Pm (6)", "rev-vdW-DF2": -0.501, "r²SCAN+rVV10": -0.532, "optB88-vdW": -0.453, "RPBE": -0.493}, {"member": "Mo4P3 in Pnma (62)", "rev-vdW-DF2": -0.57, "r²SCAN+rVV10": -0.603, "optB88-vdW": -0.524, "RPBE": -0.555}, {"member": "MoP in P-6m2 (187)", "rev-vdW-DF2": -0.682, "r²SCAN+rVV10": -0.728, "optB88-vdW": -0.637, "RPBE": -0.658}, {"member": "MoP2 in Cmc2_1 (36)", "rev-vdW-DF2": -0.556, "r²SCAN+rVV10": -0.581, "optB88-vdW": -0.512, "RPBE": -0.52}, {"member": "MoP4 in C2/c (15)", "rev-vdW-DF2": -0.364, "r²SCAN+rVV10": -0.409, "optB88-vdW": -0.345, "RPBE": -0.346}], "agreement": {"margin": 0.01, "all methods": {"on_each_member's_sign": {"agree": 6, "disagree": 0}, "on_each_pair's_order": {"agree": 14, "disagree": 0, "too_close_to_tell": 1}}, "r²SCAN+rVV10 against rev-vdW-DF2": {"on_each_member's_sign": {"agree": 6, "disagree": 0}, "on_each_pair's_order": {"agree": 15, "disagree": 0}, "mean_difference": -0.0333, "mean_absolute_difference_as_percent_of_the_mean_size": 6.6, "mean_absolute_difference_in_changes_between_members_as_percent_of_their_mean_size": 8.3}, "optB88-vdW against rev-vdW-DF2": {"on_each_member's_sign": {"agree": 6, "disagree": 0}, "on_each_pair's_order": {"agree": 15, "disagree": 0}, "mean_difference": 0.0408, "mean_absolute_difference_as_percent_of_the_mean_size": 8.1, "mean_absolute_difference_in_changes_between_members_as_percent_of_their_mean_size": 6.7}, "RPBE against rev-vdW-DF2": {"on_each_member's_sign": {"agree": 6, "disagree": 0}, "on_each_pair's_order": {"agree": 14, "disagree": 0, "too_close_to_tell": 1}, "mean_difference": 0.017, "mean_absolute_difference_as_percent_of_the_mean_size": 3.4, "mean_absolute_difference_in_changes_between_members_as_percent_of_their_mean_size": 9.7}}}]}